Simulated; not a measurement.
{"series": "Ordered monolayers: R–COOH → RCOO* + ½ H₂; bare Cu(111); 2.60 molecules per nm²", "what_changes": "the tail", "about": "These values are gathered from the members' own records, and the series may have further members that aren't given here. A pair of members is compared in the methods that have both. The methods disagree on it if two put it in opposite orders, each by more than any stated margin, and it's otherwise too close to tell if one is within that margin. Signs are counted likewise. A percentage is null where the mean size is within the margin. Agreement between methods doesn't show that they're right.", "quantities": [{"quantity": "the energy of the equation, per molecule, in eV", "methods_and_checks": ["Plane-wave PAW DFT in VASP 6.6.1, at 0 K with no vibrations. rev-vdW-DF2 relaxed the structures, and r²SCAN+rVV10, optB88-vdW and BEEF-vdW are single points on those. These calculations missed our marks against measured monolayers, as their changes of work function are off by 69 to 87%, mostly too negative, and their energies are unchecked. A second, harder search of 55 random layers found a packing over 0.1 eV lower for 3 of them, by up to 0.3 eV (16%). It moved their changes of work function, which depend strongly on the packing, by about 0.14 eV (12%) on average, and by up to 1.6 eV."], "members": [{"member": "R = 1H,1H,2H,2H-perfluorohexyl", "rev-vdW-DF2": -0.88, "r²SCAN+rVV10": -1.18, "optB88-vdW": -1.19, "BEEF-vdW": -0.73}, {"member": "R = pentafluorophenyl", "rev-vdW-DF2": -0.82, "r²SCAN+rVV10": -1.12, "optB88-vdW": -1.05, "BEEF-vdW": -0.63}, {"member": "R = 1H,1H,2H,2H-perfluorodecyl", "rev-vdW-DF2": -1.07, "r²SCAN+rVV10": -1.38, "optB88-vdW": -1.55, "BEEF-vdW": -1.05}], "agreement": {"margin": 0.1, "all methods": {"on_each_member's_sign": {"agree": 3, "disagree": 0}, "on_each_pair's_order": {"agree": 2, "disagree": 0, "too_close_to_tell": 1}}, "r²SCAN+rVV10 against rev-vdW-DF2": {"on_each_member's_sign": {"agree": 3, "disagree": 0}, "on_each_pair's_order": {"agree": 2, "disagree": 0, "too_close_to_tell": 1}, "mean_difference": -0.303, "mean_absolute_difference_as_percent_of_the_mean_size": 32.9, "mean_absolute_difference_in_changes_between_members_as_percent_of_their_mean_size": 4.0}, "optB88-vdW against rev-vdW-DF2": {"on_each_member's_sign": {"agree": 3, "disagree": 0}, "on_each_pair's_order": {"agree": 2, "disagree": 0, "too_close_to_tell": 1}, "mean_difference": -0.34, "mean_absolute_difference_as_percent_of_the_mean_size": 36.8, "mean_absolute_difference_in_changes_between_members_as_percent_of_their_mean_size": 100.0}, "BEEF-vdW against rev-vdW-DF2": {"on_each_member's_sign": {"agree": 3, "disagree": 0}, "on_each_pair's_order": {"agree": 2, "disagree": 0, "too_close_to_tell": 1}, "mean_difference": 0.12, "mean_absolute_difference_as_percent_of_the_mean_size": 13.0, "mean_absolute_difference_in_changes_between_members_as_percent_of_their_mean_size": 68.0}}}, {"quantity": "the change of work function, in eV", "methods_and_checks": ["Plane-wave PAW DFT in VASP 6.6.1, at 0 K with no vibrations. rev-vdW-DF2 relaxed the structures, and r²SCAN+rVV10, optB88-vdW and BEEF-vdW are single points on those. These calculations missed our marks against measured monolayers, as their changes of work function are off by 69 to 87%, mostly too negative, and their energies are unchecked. A second, harder search of 55 random layers found a packing over 0.1 eV lower for 3 of them, by up to 0.3 eV (16%). It moved their changes of work function, which depend strongly on the packing, by about 0.14 eV (12%) on average, and by up to 1.6 eV."], "members": [{"member": "R = 1H,1H,2H,2H-perfluorohexyl", "rev-vdW-DF2": -0.23, "r²SCAN+rVV10": -0.28, "optB88-vdW": -0.17, "BEEF-vdW": -0.08}, {"member": "R = pentafluorophenyl", "rev-vdW-DF2": 0.24, "r²SCAN+rVV10": 0.17, "optB88-vdW": 0.29, "BEEF-vdW": 0.4}, {"member": "R = 1H,1H,2H,2H-perfluorodecyl", "rev-vdW-DF2": -0.14, "r²SCAN+rVV10": -0.19, "optB88-vdW": -0.1, "BEEF-vdW": 0.01}], "agreement": {"margin": 0.3, "all methods": {"on_each_member's_sign": {"agree": 0, "disagree": 0, "too_close_to_tell": 3}, "on_each_pair's_order": {"agree": 2, "disagree": 0, "too_close_to_tell": 1}}, "r²SCAN+rVV10 against rev-vdW-DF2": {"on_each_member's_sign": {"agree": 0, "disagree": 0, "too_close_to_tell": 3}, "on_each_pair's_order": {"agree": 2, "disagree": 0, "too_close_to_tell": 1}, "mean_difference": -0.0567, "mean_absolute_difference_as_percent_of_the_mean_size": null, "mean_absolute_difference_in_changes_between_members_as_percent_of_their_mean_size": 4.3}, "optB88-vdW against rev-vdW-DF2": {"on_each_member's_sign": {"agree": 0, "disagree": 0, "too_close_to_tell": 3}, "on_each_pair's_order": {"agree": 2, "disagree": 0, "too_close_to_tell": 1}, "mean_difference": 0.05, "mean_absolute_difference_as_percent_of_the_mean_size": null, "mean_absolute_difference_in_changes_between_members_as_percent_of_their_mean_size": 4.3}, "BEEF-vdW against rev-vdW-DF2": {"on_each_member's_sign": {"agree": 0, "disagree": 0, "too_close_to_tell": 3}, "on_each_pair's_order": {"agree": 2, "disagree": 0, "too_close_to_tell": 1}, "mean_difference": 0.153, "mean_absolute_difference_as_percent_of_the_mean_size": null, "mean_absolute_difference_in_changes_between_members_as_percent_of_their_mean_size": 2.1}}}]}